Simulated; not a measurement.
{"material": "Immm K₂PtS₂(011) on P6₃/mmc WS₂(0001)", "family": "junctions of semiconductors and insulators", "design": {"substrate": "WS2", "film": "K2PtS2", "fit": 1}, "method": "One abrupt interface between two stoichiometric slabs in vacuum, at 0 K, with the film strained to the substrate. Indices are on the axes of each space group's standard setting. Each crystal was relaxed beforehand in r²SCAN+rVV10 in VASP. The learned potential PET-MAD ranked its faces and endings, and with D3 chose the arrangement, and but for magnetic metals and some other magnets set the film's thinning and inner displacements and each slab's far face, which DFT holds as they are. r²SCAN+rVV10 in our DFT code (PAW, 480 eV, dipole correction) relaxed up to 6 Å on each side of the interface, and the same atoms of each slab alone, for up to three pairs of endings. The values are those of the pair with the highest work of separation less the cost of its two cuts, which is the potential's less what the bare slabs gain in DFT. Band edges are those of the unstrained bulk crystals in HSE06, plus any spin–orbit shift from r²SCAN in VASP, lined up by the atoms' potentials in each slab's middle, and followed to the interface along any field there.", "check_against_measurements": {"summary": "The valence offsets were compared with published measurements on 103 pairs, whatever face was measured, and the conduction offsets on 40, many of them derived from measured gaps. They were 0.91 and 0.93 eV off (root mean square). Half of the valence offsets were within 0.38 eV, but 19 missed by over 1 eV, and the worst by 3.9 eV. Sorted afterwards, those with a face that is said to be made neutral by a partly filled plane, or with a warning of a field, did no better than predicting no change, and those with a gap of over 6 eV were about 1.2 eV off. The work and the dipole are unchecked. About a fifth of the library was added after this comparison: most of its magnets, ordered alloys and semimetals, every crystal of over 24 atoms, and those with Pr, Nd or a noble gas.", "properties": {"valence offset": {"bar": "missed, with a mean error in a change of 0.92 eV, against a bar of 0.35 and 1.76 for predicting no change", "least_change_taken_as_resolved": "0.95 eV"}, "conduction offset": {"bar": "missed, with a mean error in a change of 0.70 eV, against a bar of 0.35 and 1.42 for predicting no change", "least_change_taken_as_resolved": "0.95 eV"}}}, "known_limit": "Our DFT code often warns that a k-mesh, which is shifted off Γ, lacks the crystal's symmetry. For 107 bulk crystals with that warning, the HSE06 gaps were within 0.1 eV of VASP's. Its effect on the slabs is untested.", "warnings": ["Nothing tests how far the two crystals would react in time, or whether this interface could be grown. Other faces, endings or oxygen contents can give very different values."], "substrate": {"formula": "WS2", "space_group": "P6_3/mmc", "lattice_lengths_A": [3.167, 3.167, 12.419], "face": "(0001)", "cells_in_the_ending": 1, "outer_planes_before_relaxing": "S, W at 1.6 Å", "on_the_relaxed_bare_face": "each element's outermost atom lies at a depth of 0.0 Å for S and 1.6 Å for W", "hse06_gap_eV": 1.5, "r2scan_rvv10_gap_without_spin_orbit_coupling_eV": 1.11, "spin_orbit_coupling_included": true, "bare_ionisation_energy_eV": 5.46, "bare_electron_affinity_eV": 3.95}, "film": {"formula": "K2PtS2", "space_group": "Immm", "lattice_lengths_A": [3.61, 7.057, 9.307], "face": "(011)", "cells_in_the_ending": 1, "outer_planes_before_relaxing": "K, S at 0.5 Å, Pt at 1.7 Å, S at 3.0 Å", "on_the_relaxed_bare_face": "each element's outermost atom lies at a depth of 0.0 Å for K, 0.3 Å for S and 1.5 Å for Pt", "note": "The lattice lengths are the unstrained crystal's, and the bare levels the strained film's.", "hse06_gap_eV": 2.4, "r2scan_rvv10_gap_without_spin_orbit_coupling_eV": 1.49, "spin_orbit_coupling_included": true, "bare_ionisation_energy_eV": 3.72, "bare_electron_affinity_eV": 1.31}, "fit": "4 cells of K₂PtS₂(011) on 10 of WS₂(0001), with [1-11] along [11-20], in 86.9 Å² and 200 atoms; the film is strained by +4.0% and −0.9% in the plane and −0.9% along its normal", "values": {"valence_offset_eV": 0.55, "conduction_offset_eV": 1.45, "work_of_separation_J_per_m2": 0.38, "shortest_distance_across_A": 3.22, "interface_dipole_eV": -1.19, "alignment": "staggered (type II), with the lower conduction edge in WS₂ and the higher valence edge in K₂PtS₂"}, "standard_errors": {}, "definitions": {"valence_offset_eV": "The film's valence edge less the substrate's.", "conduction_offset_eV": "The film's conduction edge less the substrate's.", "work_of_separation_J_per_m2": "The energy to part the interface into two relaxed slabs, with the film still strained.", "shortest_distance_across_A": "The shortest distance between an atom of the substrate and one of the film.", "interface_dipole_eV": "How far joining raises the film's levels against the substrate's, from where a common vacuum level puts them."}, "search": ["the learned potential PET-MAD, with D3's dispersion, relaxed 32 placings, and has a work of separation of 0.59 J/m² for this one", "WS₂ ends, before relaxing and in one cell of its face, in S, W at 1.6 Å", "K₂PtS₂ ends, before relaxing and in one cell of its face, in K, S at 0.5 Å, Pt at 1.7 Å, S at 3.0 Å"], "other_endings": [], "bonding": "shortest distance across 3.22 Å (K–S, the film's atom first); contacts within 1.17 times their covalent radii and 0.7 Å of both atoms' shortest: K–S 9.2 per nm² at 3.22–3.46 Å", "structure": {"cell_A": [[-6.335, 0.0, 0.0], [-1.584, -13.715, 0.0], [0.0, 0.0, 57.6]], "symbols": "S W S S W S S W S S W S S W S S W S S W S S W S S W S S W S S W S S W S S W S S W S S W S S W S S W S S W S S W S S W S S W S S W S S W S S W S S W S S W S S W S S W S S W S S W S S W S S W S S W S S W S S W S S W S S W S S W S S W S S W S K S Pt S K K S Pt S K K S Pt S K K S Pt S K K S Pt S K K S Pt S K K S Pt S K K S Pt S K K S Pt S K K S Pt S K K S Pt S K K S Pt S K K S Pt S K K S Pt S K K S Pt S K K S Pt S K", "substrate_atoms": 120, "positions_from_the_learned_potential_A": [[-4.75, -10.06, 6.57], [-6.34, -9.14, 8.13], [-4.75, -10.06, 9.69], [-6.33, -9.14, 12.75], [-4.75, -10.06, 14.31], [-6.33, -9.14, 15.87], [-4.75, -10.06, 18.96], [-6.33, -9.14, 20.52], [-4.75, -10.06, 22.08], [-6.34, -9.15, 25.14], [-4.76, -10.06, 26.71], [-6.34, -9.13, 28.27], [-1.58, -10.06, 6.57], [-3.17, -9.14, 8.13], [-1.58, -10.06, 9.69], [-3.17, -9.14, 12.75], [-1.58, -10.06, 14.31], [-3.17, -9.14, 15.87], [-1.58, -10.06, 18.96], [-3.17, -9.14, 20.52], [-1.58, -10.06, 22.08], [-3.16, -9.15, 25.15], [-1.57, -10.05, 26.71], [-3.17, -9.14, 28.26], [-3.17, -7.32, 6.57], [-4.75, -6.4, 8.13], [-3.17, -7.31, 9.69], [-4.75, -6.4, 12.75], [-3.17, -7.31, 14.31], [-4.75, -6.4, 15.87], [-3.17, -7.31, 18.96], [-4.75, -6.4, 20.52], [-3.17, -7.31, 22.08], [-4.75, -6.4, 25.13], [-3.17, -7.31, 26.69], [-4.76, -6.39, 28.24], [-4.75, -4.57, 6.57], [-6.34, -3.66, 8.13], [-4.75, -4.57, 9.69], [-6.33, -3.66, 12.75], [-4.75, -4.57, 14.31], [-6.33, -3.66, 15.87], [-4.75, -4.57, 18.96], [-6.33, -3.66, 20.52], [-4.75, -4.57, 22.08], [-6.34, -3.65, 25.12], [-4.75, -4.56, 26.68], [-6.34, -3.66, 28.24], [-6.33, -7.32, 6.57], [-1.58, -6.4, 8.13], [-6.33, -7.31, 9.69], [-1.58, -6.4, 12.75], [-6.33, -7.31, 14.31], [-1.58, -6.4, 15.87], [-6.33, -7.31, 18.96], [-1.58, -6.4, 20.52], [-6.33, -7.31, 22.08], [-1.59, -6.4, 25.12], [-6.35, -7.32, 26.69], [-1.59, -6.4, 28.25], [-1.58, -4.57, 6.57], [-3.17, -3.66, 8.13], [-1.58, -4.57, 9.69], [-3.17, -3.66, 12.75], [-1.58, -4.57, 14.31], [-3.17, -3.66, 15.87], [-1.58, -4.57, 18.96], [-3.17, -3.66, 20.52], [-1.58, -4.57, 22.08], [-3.17, -3.65, 25.12], [-1.59, -4.58, 26.69], [-3.17, -3.66, 28.25], [-3.17, -1.83, 6.57], [-4.75, -0.92, 8.13], [-3.17, -1.83, 9.69], [-4.75, -0.91, 12.75], [-3.17, -1.83, 14.31], [-4.75, -0.91, 15.87], [-3.17, -1.83, 18.96], [-4.75, -0.91, 20.52], [-3.17, -1.83, 22.08], [-4.75, -0.91, 25.14], [-3.16, -1.83, 26.69], [-4.74, -0.93, 28.25], [-6.33, -1.83, 6.57], [-1.58, -0.92, 8.13], [-6.33, -1.83, 9.69], [-1.58, -0.91, 12.75], [-6.33, -1.83, 14.31], [-1.58, -0.91, 15.87], [-6.33, -1.83, 18.96], [-1.58, -0.91, 20.52], [-6.33, -1.83, 22.08], [-1.58, -0.9, 25.13], [-6.33, -1.83, 26.69], [-1.58, -0.92, 28.26], [-3.17, -12.8, 6.57], [-4.75, -11.89, 8.13], [-3.17, -12.8, 9.69], [-4.75, -11.89, 12.75], [-3.17, -12.8, 14.31], [-4.75, -11.89, 15.87], [-3.17, -12.8, 18.96], [-4.75, -11.89, 20.52], [-3.17, -12.8, 22.08], [-4.75, -11.88, 25.14], [-3.17, -12.8, 26.71], [-4.74, -11.88, 28.28], [-6.33, -12.8, 6.57], [-1.58, -11.89, 8.13], [-6.33, -12.8, 9.69], [-1.58, -11.89, 12.75], [-6.33, -12.8, 14.31], [-1.58, -11.89, 15.87], [-6.33, -12.8, 18.96], [-1.58, -11.89, 20.52], [-6.33, -12.8, 22.08], [-1.58, -11.89, 25.15], [-6.32, -12.8, 26.71], [-1.57, -11.89, 28.26], [-5.16, -10.07, 51.03], [-3.26, -7.57, 50.67], [-1.8, -8.99, 49.45], [-1.49, -6.96, 48.25], [-4.61, -7.91, 47.71], [-1.13, -8.74, 45.62], [-4.26, -9.71, 45.11], [-3.96, -7.7, 43.91], [-2.47, -9.11, 42.7], [-5.61, -10.08, 42.19], [-3.27, -7.49, 40.05], [-6.4, -8.46, 39.54], [-4.92, -9.87, 38.34], [-4.62, -7.86, 37.13], [-1.42, -8.83, 36.62], [-4.25, -9.66, 34.49], [-2.28, -7.17, 34.01], [-7.1, -8.58, 32.84], [-5.64, -10.0, 31.65], [-3.65, -7.48, 31.06], [-6.34, -6.64, 51.03], [-4.45, -4.14, 50.67], [-2.99, -5.56, 49.45], [-2.68, -3.53, 48.25], [-5.8, -4.48, 47.71], [-2.31, -5.31, 45.62], [-5.45, -6.28, 45.11], [-5.15, -4.27, 43.91], [-3.66, -5.68, 42.7], [-6.8, -6.65, 42.19], [-4.46, -4.06, 40.05], [-1.26, -5.03, 39.54], [-6.11, -6.45, 38.34], [-5.81, -4.43, 37.13], [-2.61, -5.4, 36.62], [-5.41, -6.22, 34.51], [-3.45, -3.75, 34.01], [-1.93, -5.14, 32.84], [-6.77, -6.55, 31.68], [-4.83, -4.06, 31.04], [-1.2, -3.22, 51.03], [-5.64, -0.71, 50.67], [-4.18, -2.13, 49.45], [-3.86, -0.1, 48.25], [-0.65, -1.05, 47.71], [-3.5, -1.88, 45.62], [-6.64, -2.85, 45.11], [-6.34, -0.84, 43.91], [-4.85, -2.25, 42.7], [-1.65, -3.22, 42.19], [-5.65, -0.63, 40.05], [-2.44, -1.6, 39.54], [-0.96, -3.02, 38.34], [-0.66, -1.0, 37.13], [-3.79, -1.97, 36.62], [-6.59, -2.8, 34.49], [-4.66, -0.33, 34.01], [-3.14, -1.72, 32.83], [-1.64, -3.12, 31.67], [-6.13, -0.59, 31.04], [-3.97, -13.5, 51.03], [-2.07, -11.0, 50.67], [-6.95, -12.41, 49.45], [-6.63, -10.39, 48.25], [-3.42, -11.34, 47.71], [-6.27, -12.17, 45.62], [-3.07, -13.14, 45.11], [-2.78, -11.13, 43.91], [-7.62, -12.54, 42.7], [-4.42, -13.51, 42.19], [-2.08, -10.92, 40.05], [-5.22, -11.89, 39.54], [-3.73, -13.3, 38.34], [-3.43, -11.29, 37.13], [-6.57, -12.26, 36.62], [-3.05, -13.09, 34.49], [-7.45, -10.61, 34.01], [-5.93, -12.01, 32.83], [-4.46, -13.42, 31.64], [-2.58, -10.89, 31.06]], "relaxed_positions_A": [[-4.75, -10.06, 6.57], [-6.34, -9.14, 8.13], [-4.75, -10.06, 9.69], [-6.33, -9.14, 12.75], [-4.75, -10.06, 14.31], [-6.33, -9.14, 15.87], [-4.75, -10.06, 18.96], [-6.33, -9.14, 20.52], [-4.75, -10.06, 22.08], [-6.35, -9.14, 25.17], [-4.77, -10.05, 26.74], [-6.34, -9.12, 28.31], [-1.58, -10.06, 6.57], [-3.17, -9.14, 8.13], [-1.58, -10.06, 9.69], [-3.17, -9.14, 12.75], [-1.58, -10.06, 14.31], [-3.17, -9.14, 15.87], [-1.58, -10.06, 18.96], [-3.17, -9.14, 20.52], [-1.58, -10.06, 22.08], [-3.18, -9.14, 25.18], [-1.58, -10.05, 26.74], [-3.18, -9.13, 28.3], [-3.17, -7.32, 6.57], [-4.75, -6.4, 8.13], [-3.17, -7.31, 9.69], [-4.75, -6.4, 12.75], [-3.17, -7.31, 14.31], [-4.75, -6.4, 15.87], [-3.17, -7.31, 18.96], [-4.75, -6.4, 20.52], [-3.17, -7.31, 22.08], [-4.76, -6.4, 25.16], [-3.17, -7.3, 26.72], [-4.77, -6.38, 28.28], [-4.75, -4.57, 6.57], [-6.34, -3.66, 8.13], [-4.75, -4.57, 9.69], [-6.33, -3.66, 12.75], [-4.75, -4.57, 14.31], [-6.33, -3.66, 15.87], [-4.75, -4.57, 18.96], [-6.33, -3.66, 20.52], [-4.75, -4.57, 22.08], [-6.35, -3.65, 25.15], [-4.76, -4.56, 26.71], [-6.35, -3.65, 28.27], [-6.33, -7.32, 6.57], [-1.58, -6.4, 8.13], [-6.33, -7.31, 9.69], [-1.58, -6.4, 12.75], [-6.33, -7.31, 14.31], [-1.58, -6.4, 15.87], [-6.33, -7.31, 18.96], [-1.58, -6.4, 20.52], [-6.33, -7.31, 22.08], [-1.59, -6.4, 25.15], [-6.35, -7.31, 26.73], [-1.6, -6.39, 28.3], [-1.58, -4.57, 6.57], [-3.17, -3.66, 8.13], [-1.58, -4.57, 9.69], [-3.17, -3.66, 12.75], [-1.58, -4.57, 14.31], [-3.17, -3.66, 15.87], [-1.58, -4.57, 18.96], [-3.17, -3.66, 20.52], [-1.58, -4.57, 22.08], [-3.17, -3.65, 25.15], [-1.6, -4.57, 26.72], [-3.17, -3.65, 28.28], [-3.17, -1.83, 6.57], [-4.75, -0.92, 8.13], [-3.17, -1.83, 9.69], [-4.75, -0.91, 12.75], [-3.17, -1.83, 14.31], [-4.75, -0.91, 15.87], [-3.17, -1.83, 18.96], [-4.75, -0.91, 20.52], [-3.17, -1.83, 22.08], [-4.75, -0.9, 25.17], [-3.17, -1.83, 26.73], [-4.75, -0.92, 28.29], [-6.33, -1.83, 6.57], [-1.58, -0.92, 8.13], [-6.33, -1.83, 9.69], [-1.58, -0.91, 12.75], [-6.33, -1.83, 14.31], [-1.58, -0.91, 15.87], [-6.33, -1.83, 18.96], [-1.58, -0.91, 20.52], [-6.33, -1.83, 22.08], [-1.59, -0.9, 25.16], [-6.34, -1.82, 26.72], [-1.59, -0.91, 28.3], [-3.17, -12.8, 6.57], [-4.75, -11.89, 8.13], [-3.17, -12.8, 9.69], [-4.75, -11.89, 12.75], [-3.17, -12.8, 14.31], [-4.75, -11.89, 15.87], [-3.17, -12.8, 18.96], [-4.75, -11.89, 20.52], [-3.17, -12.8, 22.08], [-4.76, -11.87, 25.17], [-3.18, -12.79, 26.74], [-4.76, -11.88, 28.32], [-6.33, -12.8, 6.57], [-1.58, -11.89, 8.13], [-6.33, -12.8, 9.69], [-1.58, -11.89, 12.75], [-6.33, -12.8, 14.31], [-1.58, -11.89, 15.87], [-6.33, -12.8, 18.96], [-1.58, -11.89, 20.52], [-6.33, -12.8, 22.08], [-1.59, -11.88, 25.18], [-6.33, -12.79, 26.74], [-1.58, -11.89, 28.3], [-5.17, -10.08, 51.04], [-3.27, -7.57, 50.68], [-1.81, -8.99, 49.47], [-1.5, -6.96, 48.26], [-4.62, -7.91, 47.72], [-1.14, -8.74, 45.63], [-4.27, -9.71, 45.13], [-3.97, -7.7, 43.92], [-2.48, -9.12, 42.71], [-5.62, -10.08, 42.21], [-3.28, -7.49, 40.06], [-6.41, -8.46, 39.56], [-4.93, -9.88, 38.35], [-4.63, -7.86, 37.14], [-1.43, -8.83, 36.64], [-4.27, -9.66, 34.53], [-2.24, -7.18, 34.0], [-7.07, -8.59, 32.8], [-5.6, -10.0, 31.6], [-3.64, -7.49, 31.17], [-6.35, -6.65, 51.04], [-4.46, -4.14, 50.68], [-3.0, -5.56, 49.47], [-2.69, -3.53, 48.26], [-5.81, -4.48, 47.72], [-2.32, -5.32, 45.63], [-5.46, -6.29, 45.13], [-5.16, -4.27, 43.92], [-3.67, -5.69, 42.71], [-6.81, -6.65, 42.21], [-4.47, -4.06, 40.06], [-1.27, -5.03, 39.56], [-6.12, -6.45, 38.35], [-5.82, -4.43, 37.14], [-2.62, -5.4, 36.64], [-5.44, -6.23, 34.53], [-3.42, -3.76, 33.99], [-1.91, -5.15, 32.79], [-6.75, -6.57, 31.61], [-4.84, -4.08, 31.16], [-1.21, -3.22, 51.04], [-5.65, -0.71, 50.68], [-4.19, -2.13, 49.47], [-3.87, -0.11, 48.26], [-0.66, -1.06, 47.72], [-3.51, -1.89, 45.63], [-6.65, -2.86, 45.13], [-6.35, -0.84, 43.92], [-4.86, -2.26, 42.71], [-1.66, -3.23, 42.21], [-5.66, -0.64, 40.06], [-2.46, -1.61, 39.56], [-0.97, -3.02, 38.35], [-0.67, -1.01, 37.14], [-3.8, -1.97, 36.64], [-6.63, -2.8, 34.52], [-4.63, -0.33, 33.99], [-3.12, -1.73, 32.78], [-1.62, -3.13, 31.59], [-6.11, -0.61, 31.19], [-3.98, -13.51, 51.04], [-2.08, -11.0, 50.68], [-6.96, -12.42, 49.47], [-6.64, -10.39, 48.26], [-3.43, -11.34, 47.72], [-6.28, -12.17, 45.63], [-3.08, -13.14, 45.13], [-2.79, -11.13, 43.92], [-7.63, -12.54, 42.71], [-4.43, -13.51, 42.21], [-2.09, -10.92, 40.06], [-5.23, -11.89, 39.56], [-3.74, -13.31, 38.35], [-3.44, -11.29, 37.14], [-6.58, -12.26, 36.64], [-3.09, -13.09, 34.52], [-7.4, -10.62, 34.0], [-5.9, -12.02, 32.79], [-4.43, -13.43, 31.58], [-2.54, -10.89, 31.2]], "largest_force_eV_per_A": 0.013}, "run_times": ["structure search with the learned potential PET-MAD and D3 (200 atoms): 272 s on 16 vCPUs (AMD EPYC).", "r²SCAN+rVV10 potentials and edges of a bulk crystal in our DFT code, 2 runs (5 to 6 atoms): 7 to 10 s each on 16 vCPUs (AMD EPYC, Intel Xeon).", "HSE06 band edges of a bulk crystal in our DFT code, 2 runs (5 to 6 atoms): 10 to 16 s each on 16 vCPUs (AMD EPYC, Intel Xeon).", "r²SCAN+rVV10 relaxation of a slab in our DFT code, 3 runs (80 to 200 atoms): 71 to 1,311 s each on 16 vCPUs (AMD EPYC).", "r²SCAN+rVV10 single point of a slab in our DFT code, 3 runs (80 to 200 atoms): 55 to 263 s each on 16 vCPUs (AMD EPYC, Intel Xeon)."]}